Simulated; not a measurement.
{"property": "nucleation of a metal on a surface: a small cluster, flat against heaped", "metal": "Fe", "atoms": 4, "substrate": "bare Si(100), with buckled dimers (p(2×2))", "series": ["Fe clusters on bare Si(100), with buckled dimers (p(2×2)), by the number of atoms", "Clusters of 4 atoms on bare Si(100), with buckled dimers (p(2×2)), by the metal", "Clusters of 4 Fe atoms, by the substrate"], "slab": "The slab was cut from the bulk crystal, with 7 atomic layers and an H-capped back. The lowest 2 layers and their H are held. Its cell has 72 atoms. The p(2×2) buckling stands in for the real face's closely related c(4×2).", "method": "Plane-wave PAW DFT, with a dipole correction, a 2×2 k-mesh shifted off Γ and 0.03 eV of Gaussian smearing, from which the energies are extrapolated to none. r²SCAN+rVV10 (cutoff 510 eV) chose the structures. PBEsol (510 eV) and rev-vdW-DF2 (510 eV) relaxed those again wherever they give a value, with no wider search. All are on r²SCAN+rVV10's lattice. HSE06+D3(BJ) (510 eV) gives single points on r²SCAN+rVV10's structures. In the DFT code each final energy had a search for lower electronic states with collinear spins, which doesn't try every magnetic order. There is no spin–orbit, zero-point or thermal term, and no vibrations were calculated. The free atom is in each method's lowest state, which needn't be the real atom's.", "search": "The learned potentials PET-MAD-S v1.6.0 and PET-OMat-S v1.0.0 (with D3) and a third one relaxed 542 random, grown and altered starts, some of them as deep as the lone adatom, and any that split or came within 4.3 Å of its periodic image was dropped. r²SCAN+rVV10 at 450 eV on a 1×1 k-mesh shifted off Γ began to relax 42 of their low structures, and went on with 13, of which 6 had the full settings. A potential also chose some of the relaxations' steps, but every structure here ends on DFT's own forces (at most 0.06 eV/Å, or 0.08 in the other relaxed methods). The lone adatom was relaxed from a structure that another search had found.", "definitions": "A cluster is heaped if an atom sits on top of others, or stands over 1.2 Å above one and clearly further from the slab, so an upright one counts. Any other is called flat, and can be tilted, puckered or even three-dimensional. Either may be a saddle. One under which a bond of the slab has parted counts apart, as reacted. Reactions, alloying and defects weren't searched for. But for their difference, the energies are of the lower of flat and heaped, and a positive binding is a gain.", "known_errors": "This method missed our own marks against measurements. In r²SCAN+rVV10, dimers' binding on metals had a median error of 47% (0.09 eV; always guessing the measured median gives 34%), too strong in 6 of 14, with the right sign in 10 of 11 changes over 0.1 eV. Lone atoms' binding, nearly all on metals, had a median error of 26% (0.53 eV; always guessing the measured median gives 15%), too strong in 21 of 26, with the right sign in 48 of 62 changes over 0.1 eV. Whether the flat cluster of six is the lower gave the observed wetting in 50 of 59 pairs, and wrongly said 'wets' in 9 and 'does not wet' in 0, while guessing that metals alone are wetted gets 50. No nitride, silica or passivated face was among these. A search of twice the effort from another seed, on 25 random pairs of this sort, ended over 0.1 eV lower for 8 of 129 structures and as much higher for 1 (by at most 1.2 eV, or 11% of that one's binding against free atoms). It found 6 forms that the first hadn't, and missed 3. With a denser mesh (and a metal one layer thicker) or a wider sheet, the binding per atom of 12 clusters of four against free atoms moved by at most 0.09 eV (2%). Heaped less flat moved by at most 0.11 eV (10% of its mean size), but for one case whose new search missed the lowest heap, by 2.0 eV.", "doubts": ["Some of these results are doubtful; see the notes after them."], "note": "Its flat form's atoms differ in height by 1.5 Å, so that form isn't a level layer.", "energies_eV": {"heaped less flat, for the whole cluster (positive if flat is lower)": {"r²SCAN+rVV10": 0.73, "PBEsol": 2.12, "rev-vdW-DF2": 1.48}, "binding per atom, against lone adatoms": {"r²SCAN+rVV10": -0.72, "PBEsol": -0.59, "rev-vdW-DF2": -0.54}, "binding of the last atom, against a lone adatom": {"r²SCAN+rVV10": -0.74, "PBEsol": 0.15}, "energy per atom over the bulk metal": {"r²SCAN+rVV10": 0.74, "PBEsol": 0.07, "rev-vdW-DF2": 0.44}, "binding per atom, against free atoms": {"r²SCAN+rVV10": 4.15, "PBEsol": 5.59, "rev-vdW-DF2": 4.59}}, "agreement_on_the_sign": {"heaped less flat, for the whole cluster (positive if flat is lower)": "all 3 methods agree", "binding per atom, against lone adatoms": "all 3 methods agree"}, "changes_of_form": ["The methods' values for the flat cluster are of unlike magnetic states, whose atoms' moments sum to 7.3 μB in r²SCAN+rVV10, 1.7 μB in PBEsol, 1.9 μB in rev-vdW-DF2 and 8.6 μB in HSE06+D3(BJ)."], "reacted_over_the_lowest_intact_in_r²SCAN+rVV10_eV": -0.89, "structures_in_r²SCAN+rVV10": {"surface_cell_ang": [[10.87, 0.0], [0.0, 10.87]], "flat": {"shape": "three-dimensional", "raised_atoms": 0, "distances_between_neighbours_ang": [2.55, 2.64, 2.94], "each_atom's_nearest_in_the_slab_ang": ["Si 2.31, Si 2.32, Si 2.41, Si 2.42, Si 2.47, Si 2.47", "Si 2.24, Si 2.31, Si 2.33, Si 2.37, Si 2.44, Si 2.46", "Si 2.30, Si 2.33, Si 2.35, Si 2.37, Si 2.40, Si 2.40", "Si 2.28, Si 2.30, Si 2.41, Si 2.41, Si 2.43, Si 2.46"], "heights_over_the_clean_slab's_highest_atom_but_H_ang": [-1.88, -3.21, -3.37, -2.43], "largest_move_of_a_slab_atom_but_H_ang": 1.06, "atoms'_Hirshfeld_moments_muB": [1.4, 1.8, 2.1, 2.0], "moment_of_the_cell_muB": 8.0, "highest_filled_and_lowest_empty_level_on_the_mesh_from_the_vacuum_eV": [-4.85, -4.62], "binding_within_the_cluster_lifted_off_and_frozen_eV": 3.98, "binding_of_that_frozen_cluster_to_the_slab_eV": 12.62, "distance_to_its_periodic_image_ang": 6.4, "atoms_from_its_middle_ang": ["Fe 1.15 0.91 0.84", "Fe 2.16 -1.02 -0.49", "Fe -0.99 1.28 -0.65", "Fe -2.33 -1.16 0.29"], "nearest_slab_atoms_ang": ["Si 3.85 -2.18 -1.41", "Si -1.75 -2.12 -1.69", "Si -0.13 -0.86 -0.32", "Si -1.47 0.75 1.54", "Si 2.74 2.47 0.22", "Si 1.20 0.85 -1.48", "Si -3.11 2.00 0.07", "Si 2.38 -0.72 -2.82", "Si -1.76 3.43 -1.35", "Si -0.37 2.03 -2.84", "Si -1.08 -2.56 1.81", "Si -4.34 -1.93 1.38", "Si 3.45 0.47 1.42", "Si 0.82 3.22 1.46", "Si 1.15 -1.91 1.55", "Si 2.34 -3.41 0.07", "Si -3.12 -3.44 -0.18", "Si 0.17 1.55 3.02", "Si -2.59 -1.01 2.77", "Si 1.87 -0.20 3.00", "Si 5.00 -0.72 0.04", "Si -4.50 0.66 -1.34", "Si -3.14 -0.65 -2.84"]}, "heaped": {"shape": "three-dimensional", "raised_atoms": 1, "distances_between_neighbours_ang": [2.27, 2.37, 2.49, 2.74], "each_atom's_nearest_in_the_slab_ang": ["Si 2.28, Si 2.34, Si 2.40, Si 2.49, Si 2.52", "Si 2.34, Si 2.35, Si 2.40, Si 2.41, Si 2.42, Si 2.43", "Si 2.26, Si 2.40, Si 2.40, Si 2.49", "Si 2.43, Si 2.52, Si 2.64, Si 2.75"], "heights_over_the_clean_slab's_highest_atom_but_H_ang": [-1.72, -1.99, -0.23, 0.54], "largest_move_of_a_slab_atom_but_H_ang": 1.18, "atoms'_Hirshfeld_moments_muB": [2.1, 1.6, 2.6, 3.0], "moment_of_the_cell_muB": 8.0, "highest_filled_and_lowest_empty_level_on_the_mesh_from_the_vacuum_eV": [-4.74, -4.42], "binding_within_the_cluster_lifted_off_and_frozen_eV": 5.66, "binding_of_that_frozen_cluster_to_the_slab_eV": 10.2, "distance_to_its_periodic_image_ang": 7.4, "atoms_from_its_middle_ang": ["Fe 0.13 0.70 -0.87", "Fe 1.78 -1.15 -1.14", "Fe -2.03 -0.07 0.62", "Fe 0.12 0.52 1.39"], "nearest_slab_atoms_ang": ["Si -3.20 0.94 -1.03", "Si 1.23 2.36 -1.99", "Si 2.31 0.85 -0.04", "Si 2.44 -1.82 -3.29", "Si -1.74 2.30 0.46", "Si -1.65 -0.48 -1.97", "Si 1.03 -3.32 -1.82", "Si -0.25 -1.60 0.08", "Si 3.97 -0.41 -1.83", "Si 3.24 -2.62 0.11", "Si 1.86 -1.18 1.31", "Si -0.16 0.89 -3.34", "Si -4.52 -0.14 0.74", "Si -0.19 3.69 -0.69"]}, "reacted": {"shape": "planar", "distances_between_neighbours_ang": [2.39, 2.56, 2.63], "each_atom's_nearest_in_the_slab_ang": ["Si 2.28, Si 2.30, Si 2.44, Si 2.45, Si 2.45, Si 2.46", "Si 2.32, Si 2.32, Si 2.33, Si 2.34, Si 2.38, Si 2.40", "Si 2.38, Si 2.40, Si 2.41, Si 2.51, Si 2.52, Si 2.58", "Si 2.26, Si 2.27, Si 2.39, Si 2.43, Si 2.47, Si 2.47"], "heights_over_the_clean_slab's_highest_atom_but_H_ang": [-1.91, -3.34, -2.92, -2.0], "slab_bonds_parted": {"Si–Si": 1}, "largest_move_of_a_slab_atom_but_H_ang": 0.95, "atoms'_Hirshfeld_moments_muB": [1.4, 2.2, 2.3, 1.6], "moment_of_the_cell_muB": 8.0, "highest_filled_and_lowest_empty_level_on_the_mesh_from_the_vacuum_eV": [-5.0, -4.63], "distance_to_its_periodic_image_ang": 7.1, "atoms_from_its_middle_ang": ["Fe 0.91 2.26 0.63", "Fe 1.53 0.15 -0.80", "Fe -0.22 -1.67 -0.38", "Fe -2.22 -0.74 0.55"], "nearest_slab_atoms_ang": ["Si -2.12 -0.70 -1.71", "Si -3.76 -2.32 0.01", "Si 2.44 3.81 -0.01", "Si 0.79 2.26 -1.67", "Si 0.81 -0.35 1.35", "Si 2.15 -2.00 -0.16", "Si -0.69 0.81 -0.53", "Si 3.61 -0.63 -1.54", "Si 0.81 -3.43 -1.59", "Si 2.14 0.75 -3.02", "Si -4.46 -0.38 1.29", "Si 3.25 1.89 1.23", "Si -0.22 2.93 2.70", "Si 0.54 4.61 1.27", "Si -1.73 -3.07 1.18", "Si -2.72 0.36 2.70", "Si -0.97 -1.36 2.59", "Si 1.61 1.30 2.83", "Si -0.59 -1.99 -2.98", "Si -1.82 1.98 1.16", "Si -0.58 -4.70 -0.15"]}}, "states_in_HSE06+D3(BJ)": {"flat": {"moment_of_the_cell_muB": 8.0, "highest_filled_and_lowest_empty_level_on_the_mesh_from_the_vacuum_eV": [-4.75, -4.32]}, "heaped": {"moment_of_the_cell_muB": 8.0, "highest_filled_and_lowest_empty_level_on_the_mesh_from_the_vacuum_eV": [-4.75, -4.32]}, "clean slab": {"band_edges_from_the_vacuum_on_a_2x2_mesh_through_Gamma_eV": [-5.52, -4.79]}, "D3's_part_of_heaped_less_flat_which_can_jump_with_coordination_eV": 0.16}, "lone_adatom": {"binding_against_the_free_atom_eV": {"r²SCAN+rVV10": 4.87, "PBEsol": 6.18, "rev-vdW-DF2": 5.13, "HSE06+D3(BJ)": 3.23}, "in_r²SCAN+rVV10": {"each_atom's_nearest_in_the_slab_ang": ["Si 2.29, Si 2.32, Si 2.35, Si 2.46, Si 2.47, Si 2.47"], "heights_over_the_clean_slab's_highest_atom_but_H_ang": [-1.96], "largest_move_of_a_slab_atom_but_H_ang": 0.93, "atoms'_Hirshfeld_moments_muB": [1.7], "moment_of_the_cell_muB": 2.0, "highest_filled_and_lowest_empty_level_on_the_mesh_from_the_vacuum_eV": [-5.21, -4.55]}}, "free_atom's_unpaired_electrons": {"r²SCAN+rVV10": 4.0, "PBEsol": 4.0, "rev-vdW-DF2": 4.0, "HSE06+D3(BJ)": 4.0}, "bulk_metal_cohesive_energy_eV": {"r²SCAN+rVV10": 4.88, "PBEsol": 5.66, "rev-vdW-DF2": 5.03}, "clean_slab_in_r²SCAN+rVV10": {"band_edges_from_the_vacuum_on_a_2x2_mesh_through_Gamma_eV": [-5.36, -4.98]}, "other_runs": "Those of the lone adatom, the clean slab and the other references are in this pair's record of two atoms, and each smaller cluster's in its own.", "notes_on_the_results": {"doubts": ["The lone adatom lies 2.0 Å below the slab's highest atom but H, and so in the surface or a hollow of it.", "An atom of the flat cluster of 3 lies 2.8 Å below the slab's highest atom but H, and so in the surface or a hollow of it.", "An atom of the heaped cluster of 3 lies 2.1 Å below the slab's highest atom but H, and so in the surface or a hollow of it.", "An atom of the flat cluster lies 3.4 Å below the slab's highest atom but H, and so in the surface or a hollow of it.", "Under the heaped cluster, a slab atom over 4.5 Å away moved by 1.0 Å, so its energy may include a change of the surface itself.", "An atom of the heaped cluster lies 2.0 Å below the slab's highest atom but H, and so in the surface or a hollow of it.", "The cluster that the energies use lies wholly beneath the slab's top layer, so they say nothing of how the metal binds to this surface or wets it.", "The flat cluster lies down in the surface or beneath it, and the heaped one higher, so heaped less flat compares two places, and isn't a preference of shape.", "The lowest cluster of 2 lies at another depth than this size's, by over 1.5 Å. So a binding that counts from such a one includes a change of place, and can be large and of either sign.", "No energy in HSE06+D3(BJ) is given that would use r²SCAN+rVV10's flat cluster of 4. ", "With 2 Fe, a flat structure that was about 0.7 eV lower on the rough settings didn't keep that form as it was relaxed further. So the flat one that is left lies high, and the energies that would rest on it are left out.", "With 2, 3 and 4 Fe a reacted structure lies lower in r²SCAN+rVV10, so the intact ones that the energies use are only metastable.", "The program questioned the state or energy of the lone adatom in HSE06+D3(BJ) (dispersion_reference_change), the flat cluster in HSE06+D3(BJ) (dispersion_reference_change) and the clean slab in HSE06+D3(BJ) (dispersion_reference_change)."]}, "run_times": ["relaxations with a learned potential, and not DFT, 5 runs (76 atoms): 1 to 12 s each on one shared H100.", "search for a cluster's structures on the learned potential PET-MAD-S v1.6.0 (76 atoms): 482 s on 8 vCPUs (Intel Xeon).", "search for a cluster's structures on the learned potential PET-OMat-S v1.0.0 (76 atoms): 360 s on 8 vCPUs (Intel Xeon).", "r²SCAN+rVV10 points of a first look at a cluster, in the DFT code, 6 runs (76 atoms): 10 to 12 s each on one H100.", "r²SCAN+rVV10 points of a first look at a cluster (first steps chosen on PET-MAD-S v1.6.0, corrected to them), in the DFT code, 17 runs (76 atoms): 18 to 33 s each on one H100.", "r²SCAN+rVV10 points of a first look at a cluster (first steps chosen on PET-OMat-S v1.0.0, corrected to them), in the DFT code, 19 runs (76 atoms): 16 to 28 s each on one H100.", "r²SCAN+rVV10 points that relax a cluster (first steps chosen on PET-OMat-S v1.0.0, corrected to them), in the DFT code, 9 runs (76 atoms): 19 to 52 s each on one H100.", "r²SCAN+rVV10 points that relax a cluster, in the DFT code (76 atoms): 9 s on one H100.", "r²SCAN+rVV10 points that relax a cluster (first steps chosen on PET-MAD-S v1.6.0, corrected to them), in the DFT code, 3 runs (76 atoms): 24 to 32 s each on one H100.", "r²SCAN+rVV10 points that relax a cluster, with the search for lower states (first steps chosen on PET-OMat-S v1.0.0, corrected to them), in the DFT code, 4 runs (76 atoms): 38 to 63 s each on one H100.", "r²SCAN+rVV10 points that relax a cluster, with the search for lower states, in the DFT code, 2 runs (76 atoms): 35 to 42 s each on one H100.", "search for a cluster's structures at the lone adatom's depth, on the learned potential PET-MAD-S v1.6.0, 4 runs (76 atoms): 121 to 162 s each on 16 vCPUs (Intel Xeon).", "search for a cluster's structures at the lone adatom's depth, on the learned potential PET-OMat-S v1.0.0, 4 runs (76 atoms): 95 to 213 s each on 16 vCPUs (AMD EPYC, Intel Xeon).", "r²SCAN+rVV10 points that relax a cluster, with the search for lower states (first steps chosen on PET-MAD-S v1.6.0, corrected to them), in the DFT code (76 atoms): 44 s on one H100.", "PBEsol points that relax a cluster, with the search for lower states (first steps chosen on PET-OMat-S v1.0.0, corrected to them), in the DFT code, 2 runs (76 atoms): 32 to 39 s each on one H100.", "rev-vdW-DF2 points that relax a cluster, with the search for lower states (first steps chosen on PET-OMat-S v1.0.0, corrected to them), in the DFT code, 2 runs (76 atoms): 34 to 55 s each on one H100.", "HSE06+D3(BJ) single point of a cluster on its slab, with the search for lower states, in the DFT code, 2 runs (76 atoms): 113 to 148 s each on one H100.", "r²SCAN+rVV10 single points of a cluster lifted off its slab, with the search for lower states, in the DFT code, 2 runs (4 atoms): 28 to 43 s each on one H100."]}